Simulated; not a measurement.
{"material": "P6₃/mmc WSe₂(0001) on P6₃mc ZnO(0001)A", "family": "junctions of semiconductors and insulators", "design": {"substrate": "ZnO", "film": "WSe2", "fit": 1}, "method": "One abrupt interface between two stoichiometric slabs in vacuum, at 0 K, with the film strained to the substrate. Indices are on the axes of each space group's standard setting. Each crystal was relaxed beforehand in r²SCAN+rVV10 in VASP. The learned potential PET-MAD ranked its faces and endings, and with D3 chose the arrangement, and but for magnetic metals and some other magnets set the film's thinning and inner displacements and each slab's far face, which DFT holds as they are. r²SCAN+rVV10 in our DFT code (PAW, 480 eV, dipole correction) relaxed up to 6 Å on each side of the interface, and the same atoms of each slab alone, for up to three pairs of endings. The values are those of the pair with the highest work of separation less the cost of its two cuts, which is the potential's less what the bare slabs gain in DFT. Band edges are those of the unstrained bulk crystals in HSE06, plus any spin–orbit shift from r²SCAN in VASP, lined up by the atoms' potentials in each slab's middle, and followed to the interface along any field there.", "check_against_measurements": {"summary": "The valence offsets were compared with published measurements on 103 pairs, whatever face was measured, and the conduction offsets on 40, many of them derived from measured gaps. They were 0.91 and 0.93 eV off (root mean square). Half of the valence offsets were within 0.38 eV, but 19 missed by over 1 eV, and the worst by 3.9 eV. Sorted afterwards, those with a face that is said to be made neutral by a partly filled plane, or with a warning of a field, did no better than predicting no change, and those with a gap of over 6 eV were about 1.2 eV off. The work and the dipole are unchecked. About a fifth of the library was added after this comparison: most of its magnets, ordered alloys and semimetals, every crystal of over 24 atoms, and those with Pr, Nd or a noble gas.", "properties": {"valence offset": {"bar": "missed, with a mean error in a change of 0.92 eV, against a bar of 0.35 and 1.76 for predicting no change", "least_change_taken_as_resolved": "0.95 eV"}, "conduction offset": {"bar": "missed, with a mean error in a change of 0.70 eV, against a bar of 0.35 and 1.42 for predicting no change", "least_change_taken_as_resolved": "0.95 eV"}}}, "warnings": ["Nothing tests how far the two crystals would react in time, or whether this interface could be grown. Other faces, endings or oxygen contents can give very different values."], "caution": "Some of these results are doubtful; see the notes after them.", "substrate": {"formula": "ZnO", "space_group": "P6_3mc", "lattice_lengths_A": [3.232, 3.232, 5.202], "face": "(0001)A", "cells_in_the_ending": 4, "outer_planes_before_relaxing": "Zn₃, O₄ at 0.6 Å, Zn₄ at 2.6 Å", "on_the_relaxed_bare_face": "each element's outermost atom lies at a depth of 0.0 Å for Zn and 0.2 Å for O", "hse06_gap_eV": 2.52, "r2scan_rvv10_gap_without_spin_orbit_coupling_eV": 1.19, "spin_orbit_coupling_included": true, "bare_ionisation_energy_eV": 6.13, "bare_electron_affinity_eV": 3.61}, "film": {"formula": "WSe2", "space_group": "P6_3/mmc", "lattice_lengths_A": [3.299, 3.299, 13.083], "face": "(0001)", "cells_in_the_ending": 1, "outer_planes_before_relaxing": "Se, W at 1.7 Å", "on_the_relaxed_bare_face": "each element's outermost atom lies at a depth of 0.0 Å for Se and 1.7 Å for W", "note": "The lattice lengths are the unstrained crystal's, and the bare levels the strained film's.", "hse06_gap_eV": 1.42, "r2scan_rvv10_gap_without_spin_orbit_coupling_eV": 1.12, "spin_orbit_coupling_included": true, "bare_ionisation_energy_eV": 5.01, "bare_electron_affinity_eV": 3.6}, "fit": "4 cells of WSe₂(0001) on 4 of ZnO(0001)A, with [2-1-10] along [11-20], in 36.2 Å² and 120 atoms; the film is strained by −2.0% and −2.0% in the plane and +1.4% along its normal", "values": {"valence_offset_eV": 0.46, "conduction_offset_eV": -0.65, "work_of_separation_J_per_m2": 0.58, "shortest_distance_across_A": 2.75, "interface_dipole_eV": -0.66, "alignment": "straddling (type I), with the lower conduction edge in WSe₂ and the higher valence edge in WSe₂"}, "standard_errors": {"valence_offset_eV": 0.13, "conduction_offset_eV": 0.13, "interface_dipole_eV": 0.13}, "definitions": {"valence_offset_eV": "The film's valence edge less the substrate's.", "conduction_offset_eV": "The film's conduction edge less the substrate's.", "work_of_separation_J_per_m2": "The energy to part the interface into two relaxed slabs, with the film still strained.", "shortest_distance_across_A": "The shortest distance between an atom of the substrate and one of the film.", "interface_dipole_eV": "How far joining raises the film's levels against the substrate's, from where a common vacuum level puts them.", "standard_errors": "Rough allowances for tied endings, a field in a slab, charge in r²SCAN's bands or a semimetal's gap on the k-mesh. They aren't statistical, and leave out the method's own error."}, "search": ["the learned potential PET-MAD, with D3's dispersion, relaxed 32 placings of 2 pairs of endings, and has a work of separation of 0.68 J/m² for this one", "ZnO(0001)A is made neutral by a partly filled outer plane, and ends, before relaxing and in 4 cells of its face, in Zn₃, O₄ at 0.6 Å, Zn₄ at 2.6 Å", "WSe₂ ends, before relaxing and in one cell of its face, in Se, W at 1.7 Å"], "other_endings": ["in the same DFT with ZnO ending in O, Zn₄ at 2.0 Å, O₄ at 2.6 Å, which ranks 0.11 J/m² behind: valence offset +1.72 eV, conduction offset +0.62 eV, dipole −0.68 eV and work of separation 0.50 J/m², with a bare ionisation energy of 7.42 eV for ZnO and Se–O nearest across (its joined cell's furthest atom, of O, moved 2.04 Å; less sure, for a field in a slab, charge in r²SCAN's own bands, states deep in a bare slab's gap, a rearranged joined cell and a rearranged bare slab)"], "bonding": "shortest distance across 2.75 Å (Se–Zn, the film's atom first); contacts within 1.17 times their covalent radii and 0.7 Å of both atoms' shortest: Se–Zn 8.3 per nm² at 2.75 Å", "structure": {"cell_A": [[6.464, 0.0, 0.0], [-3.232, 5.598, 0.0], [0.0, 0.0, 61.44]], "symbols": "Zn O O O O Zn Zn Zn Zn O O O O Zn Zn Zn Zn O O O O Zn Zn Zn Zn O O O O Zn Zn Zn Zn O O O O Zn Zn Zn Zn O O O O Zn Zn Zn Zn O O O O Zn Zn Zn Zn O O O O Zn Zn Zn Zn O O O O Zn Zn Zn Se W Se Se W Se Se W Se Se W Se Se W Se Se W Se Se W Se Se W Se Se W Se Se W Se Se W Se Se W Se Se W Se Se W Se Se W Se Se W Se", "substrate_atoms": 72, "positions_from_the_learned_potential_A": [[-1.61, 2.81, 6.7], [4.85, 1.05, 7.54], [3.32, 3.68, 7.54], [1.62, 0.94, 7.62], [-0.09, 3.69, 7.54], [1.62, 4.67, 7.94], [3.12, 1.81, 8.31], [-1.62, 4.8, 8.32], [0.11, 1.8, 8.31], [1.62, 4.66, 10.02], [3.23, 1.87, 10.26], [-1.62, 4.66, 10.26], [-0.01, 1.87, 10.26], [4.85, 0.89, 10.81], [3.19, 3.75, 10.81], [1.61, 0.93, 10.85], [0.04, 3.75, 10.81], [4.85, 0.93, 12.79], [3.23, 3.73, 12.79], [1.62, 0.93, 12.79], [-0.0, 3.73, 12.79], [1.62, 4.66, 13.42], [3.23, 1.87, 13.42], [-1.62, 4.66, 13.42], [-0.0, 1.87, 13.42], [1.62, 4.66, 15.39], [3.23, 1.87, 15.39], [-1.62, 4.66, 15.39], [-0.0, 1.87, 15.39], [4.85, 0.93, 16.02], [3.23, 3.73, 16.02], [1.62, 0.93, 16.02], [-0.0, 3.73, 16.02], [4.85, 0.93, 17.99], [3.23, 3.73, 17.99], [1.62, 0.93, 17.99], [-0.0, 3.73, 17.99], [1.62, 4.66, 18.62], [3.23, 1.87, 18.62], [-1.62, 4.66, 18.62], [-0.0, 1.87, 18.62], [1.62, 4.66, 20.6], [3.23, 1.87, 20.6], [-1.62, 4.66, 20.6], [-0.0, 1.87, 20.6], [4.85, 0.93, 21.22], [3.23, 3.73, 21.22], [1.62, 0.93, 21.22], [-0.0, 3.73, 21.22], [4.85, 0.93, 23.2], [3.23, 3.73, 23.2], [1.62, 0.93, 23.2], [-0.0, 3.73, 23.2], [1.62, 4.66, 23.82], [3.23, 1.87, 23.82], [-1.62, 4.66, 23.82], [-0.0, 1.87, 23.82], [1.62, 4.66, 25.76], [3.24, 1.87, 25.79], [-1.61, 4.66, 25.79], [-0.01, 1.87, 25.79], [4.85, 0.89, 26.47], [3.2, 3.76, 26.47], [1.62, 0.93, 26.34], [0.04, 3.75, 26.47], [4.84, 0.95, 28.4], [3.24, 3.74, 28.4], [1.62, 0.93, 28.37], [-0.0, 3.73, 28.4], [3.26, 1.89, 28.73], [-1.61, 4.63, 28.73], [-0.03, 1.88, 28.73], [3.25, 0.01, 54.74], [4.86, 0.94, 53.05], [3.24, 0.01, 51.36], [4.86, 0.96, 48.04], [3.24, 0.02, 46.35], [4.86, 0.96, 44.66], [3.24, 0.02, 41.41], [4.86, 0.96, 39.72], [3.24, 0.02, 38.03], [-0.01, 1.88, 34.81], [4.84, 0.93, 33.12], [-0.01, 1.88, 31.46], [0.02, 0.01, 54.74], [1.63, 0.94, 53.05], [0.01, 0.01, 51.36], [1.63, 0.96, 48.04], [0.01, 0.02, 46.35], [1.63, 0.96, 44.66], [0.01, 0.02, 41.41], [1.63, 0.96, 39.72], [0.01, 0.02, 38.03], [3.23, 1.88, 34.81], [1.61, 0.94, 33.13], [3.22, 1.88, 31.46], [1.63, 2.81, 54.74], [3.24, 3.74, 53.05], [1.63, 2.81, 51.36], [3.24, 3.76, 48.04], [1.63, 2.82, 46.35], [3.24, 3.76, 44.66], [1.63, 2.82, 41.41], [3.24, 3.76, 39.72], [1.63, 2.82, 38.03], [-1.62, 4.67, 34.81], [3.21, 3.75, 33.12], [-1.62, 4.68, 31.46], [-1.6, 2.81, 54.74], [0.01, 3.74, 53.05], [-1.6, 2.81, 51.36], [0.01, 3.76, 48.04], [-1.6, 2.82, 46.35], [0.01, 3.76, 44.66], [-1.6, 2.82, 41.41], [0.01, 3.76, 39.72], [-1.6, 2.82, 38.03], [1.61, 4.68, 34.82], [0.0, 3.75, 33.12], [1.61, 4.67, 31.41]], "relaxed_positions_A": [[-1.61, 2.81, 6.7], [4.85, 1.05, 7.54], [3.32, 3.68, 7.54], [1.62, 0.94, 7.62], [-0.09, 3.69, 7.54], [1.62, 4.67, 7.94], [3.12, 1.81, 8.31], [-1.62, 4.8, 8.32], [0.11, 1.8, 8.31], [1.62, 4.66, 10.02], [3.23, 1.87, 10.26], [-1.62, 4.66, 10.26], [-0.01, 1.87, 10.26], [4.85, 0.89, 10.81], [3.19, 3.75, 10.81], [1.61, 0.93, 10.85], [0.04, 3.75, 10.81], [4.85, 0.93, 12.79], [3.23, 3.73, 12.79], [1.62, 0.93, 12.79], [0.0, 3.73, 12.79], [1.62, 4.66, 13.42], [3.23, 1.87, 13.42], [-1.62, 4.66, 13.42], [0.0, 1.87, 13.42], [1.62, 4.66, 15.39], [3.23, 1.87, 15.39], [-1.62, 4.66, 15.39], [0.0, 1.87, 15.39], [4.85, 0.93, 16.02], [3.23, 3.73, 16.02], [1.62, 0.93, 16.02], [0.0, 3.73, 16.02], [4.85, 0.93, 17.99], [3.23, 3.73, 17.99], [1.62, 0.93, 17.99], [0.0, 3.73, 17.99], [1.62, 4.66, 18.62], [3.23, 1.87, 18.62], [-1.62, 4.66, 18.62], [0.0, 1.87, 18.62], [1.62, 4.66, 20.6], [3.23, 1.87, 20.6], [-1.62, 4.66, 20.6], [0.0, 1.87, 20.6], [4.85, 0.93, 21.22], [3.23, 3.73, 21.22], [1.62, 0.93, 21.22], [0.0, 3.73, 21.22], [4.85, 0.93, 23.2], [3.23, 3.73, 23.2], [1.62, 0.93, 23.2], [0.0, 3.73, 23.2], [1.62, 4.66, 23.82], [3.23, 1.87, 23.82], [-1.62, 4.66, 23.82], [0.0, 1.87, 23.82], [1.62, 4.67, 25.76], [3.24, 1.87, 25.8], [-1.62, 4.66, 25.8], [-0.01, 1.87, 25.8], [4.85, 0.89, 26.47], [3.19, 3.76, 26.47], [1.62, 0.93, 26.33], [0.04, 3.76, 26.47], [4.85, 0.93, 28.41], [3.23, 3.74, 28.41], [1.62, 0.94, 28.38], [0.0, 3.73, 28.41], [3.26, 1.89, 28.7], [-1.61, 4.63, 28.7], [-0.03, 1.88, 28.7], [3.23, 0.0, 54.9], [4.84, 0.94, 53.21], [3.23, 0.0, 51.53], [4.84, 0.95, 48.21], [3.23, 0.01, 46.52], [4.84, 0.95, 44.83], [3.23, 0.01, 41.58], [4.84, 0.95, 39.89], [3.23, 0.01, 38.2], [-0.01, 1.88, 34.81], [4.84, 0.93, 33.12], [-0.01, 1.88, 31.45], [-0.0, 0.0, 54.9], [1.61, 0.94, 53.21], [-0.0, 0.0, 51.53], [1.61, 0.95, 48.21], [-0.0, 0.01, 46.52], [1.61, 0.95, 44.83], [-0.0, 0.01, 41.58], [1.61, 0.95, 39.89], [-0.0, 0.01, 38.2], [3.23, 1.88, 34.81], [1.61, 0.94, 33.13], [3.23, 1.88, 31.45], [1.61, 2.8, 54.9], [3.23, 3.73, 53.21], [1.61, 2.8, 51.53], [3.23, 3.75, 48.21], [1.61, 2.81, 46.52], [3.23, 3.75, 44.83], [1.61, 2.81, 41.58], [3.23, 3.75, 39.89], [1.61, 2.81, 38.2], [-1.62, 4.67, 34.81], [3.21, 3.75, 33.12], [-1.62, 4.68, 31.45], [-1.62, 2.8, 54.9], [-0.0, 3.73, 53.21], [-1.62, 2.8, 51.53], [-0.0, 3.75, 48.21], [-1.62, 2.81, 46.52], [-0.0, 3.75, 44.83], [-1.62, 2.81, 41.58], [-0.0, 3.75, 39.89], [-1.62, 2.81, 38.2], [1.61, 4.68, 34.82], [0.01, 3.75, 33.12], [1.61, 4.68, 31.39]], "largest_force_eV_per_A": 0.016}, "notes_on_the_results": {"warnings": ["The slab of ZnO carries a field, by which its levels are put 0.86 eV higher at the interface than in its middle. The values are less sure for that.", "Alone, the slab of ZnO has states deep in its gap, as a face that isn't fully reconstructed does. Its bare levels, the dipole and the work may therefore be far from a real surface's, and so may the line-up where the crystals hardly bond.", "The joined cell has rearranged, moving an atom of W in WSe₂ by 1.9 Å, and another search could end elsewhere.", "Alone, the slab of WSe₂ has rearranged, moving an atom of Se by 1.9 Å, much as in the joined cell. Its bare levels are that slab's, and the work is measured against it."]}, "run_times": ["structure search with the learned potential PET-MAD and D3 (120 atoms): 326 s on 16 vCPUs (AMD EPYC).", "r²SCAN+rVV10 potentials and edges of a bulk crystal in our DFT code, 2 runs (4 to 6 atoms): 4 to 6 s each on 16 vCPUs (AMD EPYC).", "HSE06 band edges of a bulk crystal in our DFT code, 2 runs (4 to 6 atoms): 13 to 15 s each on 16 vCPUs (AMD EPYC, Intel Xeon).", "r²SCAN+rVV10 relaxation of a slab in our DFT code, 5 runs (48 to 120 atoms): 70 to 582 s each on 16 vCPUs (AMD EPYC).", "r²SCAN+rVV10 single point of a slab in our DFT code, 5 runs (48 to 120 atoms): 36 to 163 s each on 16 vCPUs (AMD EPYC)."]}